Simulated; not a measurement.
{"formula": "BiCmO2Cl2", "space_group": "P4mm", "property": "magnetic ground state among collinear orders", "method": {"name": "r²SCAN", "program": "dft", "known_error": "On compounds of Ce, Yb and the actinides in our tests, it told rightly whether a magnet has a net moment or is an antiferromagnet in 29 of 41, and gave moments to 30 of 43 that have no magnetic order."}, "notes": ["The moments are spins alone, and a site's is that within a sphere whose radius is about 0.4 of its atom's shortest bond.", "The values with spin–orbit coupling rest on a further run, with no atom moved and the spins started along c. All the others leave it out.", "Nearly all the compounds of Cm from which the hull is built are copies of like elements' compounds, so a missing competing phase is likelier than usual.", "With spin–orbit coupling a gap in r²SCAN is usually too narrow, so it needn't be nearer the real one than the gap without."], "caution": "Some of these results are doubtful; see the notes after them.", "values": {"magnetic_order": "antiferromagnetic", "kind_of_order_is_decided_in_this_method": true, "net_moment_μB_per_formula_unit": 0.0, "site_moments_μB": {"Cm": [6.42, -6.42]}, "with_spin_orbit": {"sizes_of_spin_moments_μB": {"Cm": 6.24}}, "without_it_on_the_same_k_points": {"sizes_of_spin_moments_μB": {"Cm": 6.42}}, "list_of_orders": [{"order": "the ground state's order (spins opposed in all of the Cm–Cm pairs at 3.94 Å, none at 5.58 Å and all at 7.10 Å)", "energy_meV_per_magnetic_atom": -8.7}, {"order": "spins opposed in all of the Cm–Cm pairs at 3.94 Å, none at 5.58 Å and none at 7.10 Å", "energy_meV_per_magnetic_atom": -8.7}, {"order": "spins opposed in half of the Cm–Cm pairs at 3.94 Å, all at 5.58 Å and none at 7.10 Å", "energy_meV_per_magnetic_atom": -4.3}, {"order": "spins opposed in half of the Cm–Cm pairs at 3.94 Å, all at 5.58 Å and all at 7.10 Å", "energy_meV_per_magnetic_atom": -4.2}, {"order": "parallel spins", "energy_meV_per_magnetic_atom": 0}]}, "structure": {"cell": {"a": 3.941, "c": 7.105}, "sites": [["Bi", "1a", 0, 0, 0], ["Cm", "1b", 0.5, 0.5, 0.3472], ["O", "2c", 0.5, 0, 0.1647], ["Cl", "1a", 0, 0, 0.5091], ["Cl", "1b", 0.5, 0.5, 0.7829]], "relaxed_in": "r²SCAN", "starting_structure": "a guess, made by putting other elements into another crystal's structure, with its cell estimated from like compounds, by learned potentials and a fit to DFT's volumes"}, "ground_state": {"method": "r²SCAN", "program": "dft", "energy_above_hull_meV_per_atom": 0}, "notes_on_the_results": {"notes": ["By their coarse meshes of k-points, the list's energies can be several meV off.", "Spins are opposed in all of the Cm–Cm pairs at 3.94 Å and in none at 5.57 Å. The spins form alternating (111) layers, 2.6 Å apart.", "This is the lowest state found from six collinear starts. The list's distances and energies, per Cm, are from rougher runs with fewer k-points, on the structure relaxed from parallel spins. With the two compared states relaxed and with the full k-points, this state lies 8.8 meV per Cm below parallel spins. The list leaves out further states, from −0.1 up.", "Without spin–orbit coupling, a wide gap in r²SCAN of an oxide of Bi is typically within about 10% of the measured edge of absorption."]}}